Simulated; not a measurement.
{"series": "Local modes of P_Si–H_i in β-Si₃N₄, by charge", "what_changes": "the charge", "about": "These values are gathered from the members' own records, and the series may have further members that aren't given here. A pair of members is compared in the methods that have both. The methods disagree on it if two put it in opposite orders, each by more than any stated margin, and it's otherwise too close to tell if one is within that margin. Signs are counted likewise. A percentage is null where the mean size is within the margin. Agreement between methods doesn't show that they're right.", "quantities": [{"quantity": "the harmonic wavenumber of the highest local vibrational mode of the defect's light atoms and their neighbours, in cm⁻¹", "methods_and_checks": ["Plane-wave PAW DFT in VASP, by finite displacements, in cells of 64 to 224 sites. Each method relaxes the defect itself, on one fixed lattice. A mode counts as local only outside the host's phonon bands, so a defect with none may still vibrate faster than one whose mode lies in a gap between them. Another method's value is for the mode that is highest in r²SCAN, though it may not be that method's own highest. It's r²SCAN's value times their ratio, which may be from a smaller cell or fewer k-points. A small v is a vacancy. For modes of H, r²SCAN passed a check against 43 measured lines, mostly stretches, in Si, Ge, III–V and II–VI compounds and oxides. Taking the anharmonic fundamental where one is given, it was 3.3% off on average and 12% at worst, and its changes between defects in one host were 15% off, with the right sign in all 61 that were over 3%. Ten of those stretches have only a harmonic value, which was 5% too high on average. With the same anharmonic shifts, HSE06 was about 4% off (mostly too high), PBEsol 6% (mostly too low) and RPBE 3%."], "members": [{"member": "-2", "note": "In r²SCAN it lies 196% above the host's phonon bands. The light atom with the largest share is H (93%), which is nearest to N at 1.02 Å.", "r²SCAN": 3323.0, "HSE06": 3364.0, "PBEsol": 3075.0, "RPBE": 3224.0}, {"member": "0", "note": "In r²SCAN it lies 225% above the host's phonon bands. The light atom with the largest share is H (94%), which is nearest to N at 1.00 Å.", "r²SCAN": 3644.0, "HSE06": 3669.0, "PBEsol": 3487.0, "RPBE": 3576.0}], "agreement": {"margin": 10.0, "all methods": {"on_each_member's_sign": {"agree": 2, "disagree": 0}, "on_each_pair's_order": {"agree": 1, "disagree": 0}}, "HSE06 against r²SCAN": {"on_each_member's_sign": {"agree": 2, "disagree": 0}, "on_each_pair's_order": {"agree": 1, "disagree": 0}, "mean_difference": 33.0, "mean_absolute_difference_as_percent_of_the_mean_size": 0.9, "mean_absolute_difference_in_changes_between_members_as_percent_of_their_mean_size": 5.0}, "PBEsol against r²SCAN": {"on_each_member's_sign": {"agree": 2, "disagree": 0}, "on_each_pair's_order": {"agree": 1, "disagree": 0}, "mean_difference": -202.0, "mean_absolute_difference_as_percent_of_the_mean_size": 5.8, "mean_absolute_difference_in_changes_between_members_as_percent_of_their_mean_size": 28.3}, "RPBE against r²SCAN": {"on_each_member's_sign": {"agree": 2, "disagree": 0}, "on_each_pair's_order": {"agree": 1, "disagree": 0}, "mean_difference": -83.5, "mean_absolute_difference_as_percent_of_the_mean_size": 2.4, "mean_absolute_difference_in_changes_between_members_as_percent_of_their_mean_size": 9.7}}}]}